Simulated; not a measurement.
{"material": "Pm-3m FeNi₃(100) on Pnnm OsSb₂(101)", "family": "metals on semiconductors and insulators", "design": {"substrate": "OsSb2", "film": "FeNi3", "fit": 1}, "method": "One abrupt interface between two stoichiometric slabs in vacuum, at 0 K, with the film strained to the substrate. Indices are on the axes of each space group's standard setting. Each crystal was relaxed beforehand in r²SCAN+rVV10 in VASP. The learned potential PET-MAD ranked its faces and endings, and with D3 chose the arrangement, and but for magnetic metals and some other magnets set the film's thinning and inner displacements and each slab's far face, which DFT holds as they are. r²SCAN+rVV10 in our DFT code (PAW, 480 eV, dipole correction) relaxed up to 6 Å on each side of the interface, and the same atoms of each slab alone, for up to three pairs of endings. The values are those of the pair with the highest work of separation less the cost of its two cuts, which is the potential's less what the bare slabs gain in DFT. Band edges are those of the unstrained bulk crystals in HSE06, plus any spin–orbit shift from r²SCAN in VASP, lined up by the atoms' potentials in each slab's middle, and followed to the interface along any field there.", "check_against_measurements": {"summary": "The barriers were compared with published measurements on 249 pairs, whatever face was measured and with a pair's two barriers related by its measured gap, and were 0.45 eV off for electrons and 0.53 for holes (root mean square), with the largest misses on wide gaps. Their differences between two substrates under one metal beat predicting none, though for electrons only narrowly without the gaps of over 5 eV, but those between two metals on one substrate didn't: they were 0.44 eV off against 0.38, though 70% of those measured at 0.2 eV or more had the right sign. The works were compared with those of 62 pairs, mostly from liquid drops on ceramics or glass and then raised by 28% (the median by which the solid metals' calculated surface energies exceed their liquids' measured surface tensions), and were 0.76 J/m² too high on average, most of all on nitrides, SiC and diamond, and their differences were worse than predicting none (1.04 against 0.54 J/m²). The dipole is unchecked. Where two metals' barriers were calculated to differ by 0.65 eV or more, the measured difference was typically a third of that, so a ranking of metals is the calculation's, and may not hold in real contacts. The 25 electron barriers that were calculated at 0.6 eV or less, with 1.5 eV or more for holes, were 0.5 eV too low on average. About a fifth of the library was added after this comparison: most of its magnets, ordered alloys and semimetals, every crystal of over 24 atoms, and those with Pr, Nd or a noble gas. Eleven electron barriers with those metals, seven of them Cr's, were then 0.77 eV off, or 0.43 without Cr on BN, which was 2.2 eV too low. Three more were stopped unfinished.", "properties": {"electron barrier": {"bar": "missed, with an error in a change of substrate of 0.63 eV, against a bar of 0.40 and 1.31 for predicting no change", "least_change_taken_as_resolved": "0.65 eV"}, "hole barrier": {"bar": "missed, with an error in a change of substrate of 0.80 eV, against a bar of 0.40 and 1.71 for predicting no change", "least_change_taken_as_resolved": "0.8 eV"}}, "failed": {"a barrier's change between two metals on one substrate": "an error of 0.44 eV, against a bar of 0.40 and 0.38 for predicting no change", "work of separation": "an error in a change of 1.04 J/m², against a bar of 0.45 and 0.54 for predicting no change"}}, "known_limit": "Against measurements of liquid metals on crystals with a gap, this method's works of separation did worse than predicting no change. They are those of ideal, clean faces, and can be many times the measured ones, above all on diamond, SiC and nitrides.", "warnings": ["Nothing tests how far the two crystals would react in time, or whether this interface could be grown. Other faces, endings or oxygen contents can give very different values."], "caution": "Some of these results are doubtful; see the notes after them.", "substrate": {"formula": "OsSb2", "space_group": "Pnnm", "lattice_lengths_A": [5.95, 6.703, 3.226], "face": "(101)", "cells_in_the_ending": 1, "outer_planes_before_relaxing": "Sb₂, Os₂ at 0.5 Å, Sb₂ at 1.0 Å, Sb₂ at 2.8 Å", "on_the_relaxed_bare_face": "each element's outermost atom lies at a depth of 0.0 Å for Sb and 0.6 Å for Os", "hse06_gap_eV": 0.88, "r2scan_rvv10_gap_without_spin_orbit_coupling_eV": 0.51, "spin_orbit_coupling_included": true, "bare_ionisation_energy_eV": 5.03, "bare_electron_affinity_eV": 4.15}, "film": {"formula": "FeNi3", "space_group": "Pm-3m", "lattice_lengths_A": [3.505, 3.505, 3.505], "face": "(100)", "cells_in_the_ending": 1, "outer_planes_before_relaxing": "Ni₂, FeNi at 1.8 Å", "on_the_relaxed_bare_face": "each element's outermost atom lies at a depth of 0.0 Å for Ni and 1.7 Å for Fe", "note": "The lattice lengths are the unstrained crystal's, and the bare levels the strained film's.", "bare_work_function_eV": 4.93}, "fit": "4 cells of FeNi₃(100) on 1 of OsSb₂(101), with [001] along [010], in 45.4 Å² and 112 atoms; the film is strained by −3.4% and −4.4% in the plane and +4.3% along its normal", "values": {"electron_barrier_eV": 0.36, "hole_barrier_eV": 0.53, "work_of_separation_J_per_m2": 3.39, "shortest_distance_across_A": 2.43, "interface_dipole_eV": 0.43}, "standard_errors": {}, "definitions": {"electron_barrier_eV": "The substrate's conduction edge less the Fermi level.", "hole_barrier_eV": "The Fermi level less the substrate's valence edge.", "work_of_separation_J_per_m2": "The energy to part the interface into two relaxed slabs, with the film still strained.", "shortest_distance_across_A": "The shortest distance between an atom of the substrate and one of the film.", "interface_dipole_eV": "How far joining raises the film's levels against the substrate's, from where a common vacuum level puts them."}, "search": ["the learned potential PET-MAD, with D3's dispersion, relaxed 32 placings of 2 pairs of endings, and has a work of separation of 3.27 J/m² for this one", "OsSb₂ ends, before relaxing and in one cell of its face, in Sb₂, Os₂ at 0.5 Å, Sb₂ at 1.0 Å, Sb₂ at 2.8 Å", "FeNi₃ ends, before relaxing and in one cell of its face, in Ni₂, FeNi at 1.8 Å", "the potential has no spin, and was given Cr in place of Fe", "in the search, ferromagnetic FeNi₃ kept its bulk's structure throughout"], "other_endings": ["in the same DFT with FeNi₃ ending in FeNi, Ni₂ at 1.8 Å, which ranks 0.35 J/m² behind: electron barrier 0.77 eV, hole barrier 0.12 eV, dipole +0.04 eV and work of separation 3.02 J/m², with a bare work function of 4.95 eV for FeNi₃ and Ni–Sb nearest across (its joined cell's furthest atom, of Os, moved 1.02 Å; less sure, for charge in r²SCAN's own bands and states deep in a bare slab's gap)"], "bonding": "shortest distance across 2.43 Å (Ni–Sb, the film's atom first); contacts within 1.17 times their covalent radii and 0.7 Å of both atoms' shortest: Ni–Sb 17.6 per nm² at 2.43–2.90 Å, Ni–Os 17.6 per nm² at 2.71–2.78 Å", "structure": {"cell_A": [[6.703, 0.0, 0.0], [0.0, 6.768, 0.0], [0.0, 0.0, 50.4]], "symbols": "Sb Sb Os Os Sb Sb Sb Sb Os Os Sb Sb Sb Sb Os Os Sb Sb Sb Sb Os Os Sb Sb Sb Sb Os Os Sb Sb Sb Sb Os Os Sb Sb Sb Sb Os Os Sb Sb Sb Sb Os Os Sb Sb Fe Ni Ni Ni Fe Ni Ni Ni Fe Ni Ni Ni Fe Ni Ni Ni Fe Ni Ni Ni Fe Ni Ni Ni Fe Ni Ni Ni Fe Ni Ni Ni Fe Ni Ni Ni Fe Ni Ni Ni Fe Ni Ni Ni Fe Ni Ni Ni Fe Ni Ni Ni Fe Ni Ni Ni Fe Ni Ni Ni Fe Ni Ni Ni", "substrate_atoms": 48, "positions_from_the_learned_potential_A": [[2.37, 3.09, 7.53], [0.98, 6.47, 7.53], [0.08, 4.12, 8.11], [3.26, 0.74, 8.11], [4.32, 5.11, 8.28], [5.73, 1.72, 8.28], [2.4, 1.54, 10.36], [0.95, 4.92, 10.36], [6.69, 2.47, 10.84], [3.37, 5.86, 10.84], [4.3, 3.46, 11.31], [5.76, 0.07, 11.31], [2.4, 6.74, 13.15], [0.95, 3.35, 13.15], [0.0, 0.92, 13.67], [3.35, 4.3, 13.67], [4.3, 1.87, 14.18], [5.76, 5.25, 14.18], [2.4, 5.2, 15.99], [0.95, 1.82, 15.99], [0.0, 6.15, 16.5], [3.35, 2.76, 16.5], [4.3, 0.33, 17.02], [5.76, 3.71, 17.02], [2.4, 3.66, 18.82], [0.95, 0.28, 18.82], [0.0, 4.61, 19.34], [3.35, 1.23, 19.34], [4.3, 5.56, 19.85], [5.76, 2.18, 19.85], [2.4, 2.13, 21.66], [0.95, 5.51, 21.66], [0.0, 3.07, 22.17], [3.35, 6.46, 22.17], [4.3, 4.02, 22.69], [5.76, 0.64, 22.69], [2.41, 0.56, 24.5], [0.95, 3.94, 24.5], [0.02, 1.53, 25.01], [3.33, 4.92, 25.01], [4.28, 2.5, 25.47], [5.78, 5.89, 25.47], [2.33, 5.65, 27.45], [1.02, 2.26, 27.45], [6.68, 6.7, 27.94], [3.38, 3.32, 27.94], [4.24, 0.83, 27.99], [5.82, 4.22, 27.99], [5.03, 5.08, 42.87], [6.7, 3.39, 42.87], [6.7, 5.08, 41.05], [5.03, 3.39, 41.05], [5.03, 5.08, 39.22], [6.7, 3.39, 39.22], [6.7, 5.08, 37.39], [5.03, 3.39, 37.39], [5.03, 5.08, 35.56], [6.7, 3.39, 35.56], [6.7, 5.08, 33.74], [5.03, 3.39, 33.74], [5.03, 5.08, 31.91], [6.7, 3.39, 31.91], [6.7, 5.08, 30.08], [5.03, 3.39, 30.08], [1.68, 5.08, 42.87], [3.35, 3.39, 42.87], [3.35, 5.08, 41.05], [1.68, 3.39, 41.05], [1.68, 5.08, 39.22], [3.35, 3.39, 39.22], [3.35, 5.08, 37.39], [1.68, 3.39, 37.39], [1.68, 5.08, 35.56], [3.35, 3.39, 35.56], [3.35, 5.08, 33.74], [1.68, 3.39, 33.74], [1.68, 5.08, 31.91], [3.35, 3.39, 31.91], [3.35, 5.08, 30.08], [1.68, 3.39, 30.08], [5.03, 1.7, 42.87], [6.7, 0.01, 42.87], [6.7, 1.7, 41.05], [5.03, 0.01, 41.05], [5.03, 1.7, 39.22], [6.7, 0.01, 39.22], [6.7, 1.7, 37.39], [5.03, 0.01, 37.39], [5.03, 1.7, 35.56], [6.7, 0.01, 35.56], [6.7, 1.7, 33.74], [5.03, 0.01, 33.74], [5.03, 1.7, 31.91], [6.7, 0.01, 31.91], [6.7, 1.7, 30.08], [5.03, 0.01, 30.08], [1.68, 1.7, 42.87], [3.35, 0.01, 42.87], [3.35, 1.7, 41.05], [1.68, 0.01, 41.05], [1.68, 1.7, 39.22], [3.35, 0.01, 39.22], [3.35, 1.7, 37.39], [1.68, 0.01, 37.39], [1.68, 1.7, 35.56], [3.35, 0.01, 35.56], [3.35, 1.7, 33.74], [1.68, 0.01, 33.74], [1.68, 1.7, 31.91], [3.35, 0.01, 31.91], [3.35, 1.7, 30.08], [1.68, 0.01, 30.08]], "relaxed_positions_A": [[2.37, 3.09, 7.53], [0.98, 6.47, 7.53], [0.08, 4.12, 8.11], [3.26, 0.74, 8.11], [4.32, 5.11, 8.28], [5.73, 1.72, 8.28], [2.4, 1.54, 10.36], [0.95, 4.92, 10.36], [6.69, 2.47, 10.84], [3.37, 5.86, 10.84], [4.3, 3.46, 11.31], [5.76, 0.07, 11.31], [2.4, 6.74, 13.15], [0.95, 3.35, 13.15], [0.0, 0.92, 13.67], [3.35, 4.3, 13.67], [4.3, 1.87, 14.18], [5.76, 5.25, 14.18], [2.4, 5.2, 15.99], [0.95, 1.82, 15.99], [0.0, 6.15, 16.5], [3.35, 2.76, 16.5], [4.3, 0.33, 17.02], [5.76, 3.71, 17.02], [2.4, 3.66, 18.82], [0.95, 0.28, 18.82], [0.0, 4.61, 19.34], [3.35, 1.23, 19.34], [4.3, 5.56, 19.85], [5.76, 2.18, 19.85], [2.4, 2.13, 21.66], [0.95, 5.51, 21.66], [0.0, 3.07, 22.17], [3.35, 6.46, 22.17], [4.3, 4.02, 22.69], [5.76, 0.64, 22.69], [2.4, 0.55, 24.51], [0.95, 3.94, 24.51], [0.01, 1.52, 25.01], [3.34, 4.91, 25.01], [4.29, 2.49, 25.47], [5.76, 5.88, 25.47], [2.33, 5.66, 27.45], [1.02, 2.27, 27.45], [6.67, 6.7, 27.92], [3.38, 3.32, 27.92], [4.24, 0.83, 28.06], [5.82, 4.22, 28.06], [5.03, 5.08, 42.86], [6.7, 3.39, 42.86], [6.7, 5.08, 41.03], [5.03, 3.39, 41.03], [5.03, 5.08, 39.2], [6.7, 3.39, 39.2], [6.7, 5.08, 37.37], [5.03, 3.39, 37.37], [5.03, 5.08, 35.55], [6.7, 3.39, 35.55], [6.71, 5.08, 33.72], [5.03, 3.39, 33.72], [5.01, 5.07, 31.89], [6.71, 3.39, 31.89], [6.72, 5.1, 30.16], [4.97, 3.38, 30.19], [1.68, 5.08, 42.86], [3.35, 3.39, 42.86], [3.35, 5.08, 41.03], [1.68, 3.39, 41.03], [1.68, 5.08, 39.2], [3.35, 3.39, 39.2], [3.35, 5.08, 37.37], [1.68, 3.39, 37.37], [1.68, 5.08, 35.55], [3.35, 3.39, 35.55], [3.35, 5.08, 33.73], [1.67, 3.39, 33.72], [1.7, 5.08, 31.85], [3.33, 3.39, 31.94], [3.34, 5.1, 30.01], [1.69, 3.4, 30.04], [5.03, 1.7, 42.86], [6.7, 0.01, 42.86], [6.7, 1.7, 41.03], [5.03, 0.01, 41.03], [5.03, 1.7, 39.2], [6.7, 0.01, 39.2], [6.7, 1.7, 37.37], [5.03, 0.01, 37.37], [5.03, 1.7, 35.55], [6.7, 0.01, 35.55], [6.71, 1.7, 33.73], [5.03, 0.0, 33.72], [5.04, 1.69, 31.89], [6.73, 0.01, 31.94], [6.71, 1.72, 30.01], [5.08, -0.0, 30.19], [1.68, 1.7, 42.86], [3.35, 0.01, 42.86], [3.35, 1.7, 41.03], [1.68, 0.01, 41.03], [1.68, 1.7, 39.2], [3.35, 0.01, 39.2], [3.35, 1.7, 37.37], [1.68, 0.01, 37.37], [1.68, 1.7, 35.55], [3.35, 0.01, 35.55], [3.35, 1.7, 33.72], [1.68, 0.01, 33.72], [1.65, 1.7, 31.85], [3.34, 0.01, 31.89], [3.33, 1.72, 30.16], [1.66, 0.01, 30.04]], "largest_force_eV_per_A": 0.032}, "notes_on_the_results": {"warnings": ["The slab of OsSb₂ carries a field, by which its levels are put 0.29 eV lower at the interface than in its middle. The values are less sure for that.", "Alone, the slab of OsSb₂ has states deep in its gap, as a face that isn't fully reconstructed does. Its bare levels, the dipole and the work may therefore be far from a real surface's, and so may the line-up where the crystals hardly bond."]}, "run_times": ["structure search with the learned potential PET-MAD and D3 (112 atoms): 234 s on 16 vCPUs (AMD EPYC).", "r²SCAN+rVV10 potentials and edges of a bulk crystal in our DFT code (6 atoms): 4 s on 16 vCPUs (AMD EPYC).", "HSE06 band edges of a bulk crystal in our DFT code (6 atoms): 11 s on 16 vCPUs (AMD EPYC).", "r²SCAN+rVV10 relaxation of a slab in our DFT code (112 atoms): 2,522 s on 60 vCPUs (Intel Xeon).", "r²SCAN+rVV10 single point of a slab in our DFT code, 2 runs (112 atoms): 563 to 625 s each on 60 vCPUs (Intel Xeon).", "r²SCAN+rVV10 relaxation of a slab in our DFT code, 4 runs (48 to 112 atoms): 184 to 2,158 s each on 16 vCPUs (AMD EPYC).", "r²SCAN+rVV10 single point of a slab in our DFT code, 3 runs (48 to 64 atoms): 54 to 142 s each on 16 vCPUs (AMD EPYC).", "r²SCAN+rVV10 relaxation of a slab in our DFT code, with no result as it stopped with an error, 2 runs: 540 to 548 s each on 16 vCPUs (AMD EPYC)."]}